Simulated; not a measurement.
{"formula": "FrPbSn", "space_group": "P4/nmm", "property": "plasma frequency and Fermi velocity", "method": {"name": "r²SCAN", "program": "The DFT code and BoltzTraP2 26.3.1", "known_error": "In our tests on 28 metals, its plasma frequencies missed the measured ones by 13% in the median and were mostly too high, most of all in the magnets Fe and FeSn, at 1.7 and 2.6 times the measured."}, "notes": ["BoltzTraP2 interpolated the bands from 495 irreducible k-points. The sums over the Fermi surface are at 300 K, without spin–orbit coupling. The plasma frequency is Drude's, unscreened. All electrons are taken to have one mean free path λ, which isn't calculated. Correlations that make electrons heavier are left out.", "The remaining notes are on the crystal's structure and ground state.", "Nearly all the compounds of Fr from which the hull is built are copies of like elements' compounds, so a missing competing phase is likelier than usual."], "values": {"plasma_frequency_eV": 3.59, "rms_fermi_velocity_1e5_m_per_s": 9.59, "resistivity_times_mean_free_path_1e-16_ohm_m2": 38.9, "lowest_plasma_frequency_eV": 0.42, "highest_plasma_frequency_eV": 4.38, "resistivity_times_mean_free_path_along_best_axis_1e-16_ohm_m2": 26.1, "resistivity_times_mean_free_path_along_worst_axis_1e-16_ohm_m2": null}, "structure": {"origin_choice": 2, "cell": {"a": 5.346, "c": 9.115}, "sites": [["Fr", "2c", 0.25, 0.25, 0.3394], ["Pb", "2a", 0.75, 0.25, 0], ["Sn", "2c", 0.25, 0.25, 0.8169]], "relaxed_in": "r²SCAN", "starting_structure": "a guess, made by putting other elements into another crystal's structure, with its cell estimated from like compounds, by learned potentials and a fit to DFT's volumes"}, "ground_state": {"method": "r²SCAN", "program": "dft", "energy_above_hull_meV_per_atom": 31, "magnetic_order": "none"}, "notes_on_the_results": {"notes": ["The plasma frequency is 4.38 eV in the ab plane and 0.42 along c, with a root mean square of 3.59. On their own k-mesh, these sums have 0.23 states per eV and atom at the Fermi level.", "The resistivity times λ is 26.1 × 10⁻¹⁶ Ω m² in the ab plane and 1800 along c, with a harmonic mean of 38.9. A product of over 999 isn't given as a value, since it is only rough, and the k-mesh's noise can make it far too low.", "The remaining notes are on the crystal's structure and ground state.", "Spin–orbit coupling takes the ground state's density of states at the Fermi level from 0.23 to 0.29 per eV per atom."]}, "run_times": {"this_property": ["r²SCAN single point with band energies, 2 runs (6 atoms, 192 k-points): 39 s (bands at 84 k-points) and 44 s (bands at 40 k-points) on 4 vCPUs (Intel Xeon).", "r²SCAN single point with band energies, 5 runs (6 atoms, 192 k-points): from 10 s to 31 s (both of those: bands at 320 k-points) on 16 vCPUs, summing to 1.9 min.", "BoltzTraP2, band interpolation and Boltzmann transport, 4 runs (6 atoms, 6 bands): from 6 s (40 irreducible k-points) to 7 s (196 irreducible k-points) on 4 vCPUs (Intel Xeon), summing to 25 s.", "Together these used 37 vCPU-minutes."]}}